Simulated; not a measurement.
{"material": "Fm-3m SrS(100) on Cmce Ta₃I₇(001)", "family": "junctions of semiconductors and insulators", "design": {"substrate": "Ta3I7", "film": "SrS", "fit": 1}, "method": "One abrupt interface between two stoichiometric slabs in vacuum, at 0 K, with the film strained to the substrate. Indices are on the axes of each space group's standard setting. Each crystal was relaxed beforehand in r²SCAN+rVV10 in VASP. The learned potential PET-MAD ranked its faces and endings, and with D3 chose the arrangement, and but for magnetic metals and some other magnets set the film's thinning and inner displacements and each slab's far face, which DFT holds as they are. r²SCAN+rVV10 in our DFT code (PAW, 480 eV, dipole correction) relaxed up to 6 Å on each side of the interface, and the same atoms of each slab alone, for up to three pairs of endings. The values are those of the pair with the highest work of separation less the cost of its two cuts, which is the potential's less what the bare slabs gain in DFT. Band edges are those of the unstrained bulk crystals in HSE06, plus any spin–orbit shift from r²SCAN in VASP, lined up by the atoms' potentials in each slab's middle, and followed to the interface along any field there.", "check_against_measurements": {"summary": "The valence offsets were compared with published measurements on 103 pairs, whatever face was measured, and the conduction offsets on 40, many of them derived from measured gaps. They were 0.91 and 0.93 eV off (root mean square). Half of the valence offsets were within 0.38 eV, but 19 missed by over 1 eV, and the worst by 3.9 eV. Sorted afterwards, those with a face that is said to be made neutral by a partly filled plane, or with a warning of a field, did no better than predicting no change, and those with a gap of over 6 eV were about 1.2 eV off. The work and the dipole are unchecked. About a fifth of the library was added after this comparison: most of its magnets, ordered alloys and semimetals, every crystal of over 24 atoms, and those with Pr, Nd or a noble gas.", "properties": {"valence offset": {"bar": "missed, with a mean error in a change of 0.92 eV, against a bar of 0.35 and 1.76 for predicting no change", "least_change_taken_as_resolved": "0.95 eV"}, "conduction offset": {"bar": "missed, with a mean error in a change of 0.70 eV, against a bar of 0.35 and 1.42 for predicting no change", "least_change_taken_as_resolved": "0.95 eV"}}}, "known_limit": "Our DFT code often warns that a k-mesh, which is shifted off Γ, lacks the crystal's symmetry. For 107 bulk crystals with that warning, the HSE06 gaps were within 0.1 eV of VASP's. Its effect on the slabs is untested.", "warnings": ["Only those faces of Ta₃I₇ that have small cells were tried, so it may have one of lower energy.", "Nothing tests how far the two crystals would react in time, or whether this interface could be grown. Other faces, endings or oxygen contents can give very different values."], "caution": "Some of these results are doubtful; see the notes after them.", "substrate": {"formula": "Ta3I7", "space_group": "Cmce", "lattice_lengths_A": [15.132, 14.595, 12.597], "face": "(001)", "cells_in_the_ending": 1, "outer_planes_before_relaxing": "I₂, I₂ at 0.3 Å, Ta₂ at 2.0 Å, Ta at 2.4 Å (the cut goes through a plane of I₅, and leaves it partly filled, with I₂)", "on_the_relaxed_bare_face": "each element's outermost atom lies at a depth of 0.0 Å for I and 2.0 Å for Ta", "hse06_gap_eV": 1.24, "r2scan_rvv10_gap_without_spin_orbit_coupling_eV": 0.93, "spin_orbit_coupling_included": true, "bare_ionisation_energy_eV": 5.57, "bare_electron_affinity_eV": 4.32}, "film": {"formula": "SrS", "space_group": "Fm-3m", "lattice_lengths_A": [6.025, 6.025, 6.025], "face": "(100)", "cells_in_the_ending": 1, "outer_planes_before_relaxing": "SrS, SrS at 3.0 Å", "on_the_relaxed_bare_face": "each element's outermost atom lies at a depth of 0.0 Å for S and 0.0 Å for Sr", "note": "The lattice lengths are the unstrained crystal's, and the bare levels the strained film's.", "hse06_gap_eV": 3.42, "r2scan_rvv10_gap_without_spin_orbit_coupling_eV": 2.86, "spin_orbit_coupling_included": true, "bare_ionisation_energy_eV": 4.94, "bare_electron_affinity_eV": 1.53}, "fit": "13 cells of SrS(100) on 2 of Ta₃I₇(001), with [05-1] along [010], in 220.8 Å² and 316 atoms; the film is strained by −1.5% and −5.0% in the plane and +1.2% along its normal", "values": {"valence_offset_eV": 0.45, "conduction_offset_eV": 2.62, "work_of_separation_J_per_m2": 0.18, "shortest_distance_across_A": 3.43, "interface_dipole_eV": -0.18, "alignment": "staggered (type II), with the lower conduction edge in Ta₃I₇ and the higher valence edge in SrS"}, "standard_errors": {}, "definitions": {"valence_offset_eV": "The film's valence edge less the substrate's.", "conduction_offset_eV": "The film's conduction edge less the substrate's.", "work_of_separation_J_per_m2": "The energy to part the interface into two relaxed slabs, with the film still strained.", "shortest_distance_across_A": "The shortest distance between an atom of the substrate and one of the film.", "interface_dipole_eV": "How far joining raises the film's levels against the substrate's, from where a common vacuum level puts them."}, "search": ["the learned potential PET-MAD, with D3's dispersion, relaxed 32 placings, and has a work of separation of 0.29 J/m² for this one", "Ta₃I₇ ends, before relaxing and in one cell of its face, in I₂, I₂ at 0.3 Å, Ta₂ at 2.0 Å, Ta at 2.4 Å (the cut goes through a plane of I₅, and leaves it partly filled, with I₂)", "SrS ends, before relaxing and in one cell of its face, in SrS, SrS at 3.0 Å"], "other_endings": [], "bonding": "shortest distance across 3.43 Å (S–I, the film's atom first); contacts within 1.17 times their covalent radii and 0.7 Å of both atoms' shortest: Sr–I 3.2 per nm² at 3.57–3.88 Å", "structure": {"cell_A": [[-10.132, 10.505, 0.0], [-10.891, -10.505, 0.0], [0.0, 0.0, 57.6]], "symbols": "I I I I Ta Ta Ta I I I I I I Ta Ta Ta I I I I I I I I Ta Ta Ta I I I I I I Ta Ta Ta I I I I I I I I Ta Ta Ta I I I I I I Ta Ta Ta I I I I I I I I Ta Ta Ta I I I I I I Ta Ta Ta I I I I I I I I Ta Ta Ta I I I I I I Ta Ta Ta I I I I I I I I Ta Ta Ta I I I I I I Ta Ta Ta I I I I I I I I Ta Ta Ta I I I I I I Ta Ta Ta I I I I I I I I Ta Ta Ta I I I I I I Ta Ta Ta I I I I Sr S Sr S Sr S Sr S Sr S Sr S Sr S Sr S Sr S Sr S Sr S Sr S Sr S Sr S Sr S Sr S Sr S Sr S Sr S Sr S Sr S Sr S Sr S Sr S Sr S Sr S Sr S Sr S Sr S Sr S Sr S Sr S Sr S Sr S Sr S Sr S Sr S Sr S Sr S Sr S Sr S Sr S Sr S Sr S Sr S Sr S Sr S Sr S Sr S Sr S Sr S Sr S Sr S Sr S Sr S Sr S Sr S Sr S Sr S Sr S Sr S Sr S Sr S Sr S Sr S Sr S Sr S Sr S Sr S Sr S Sr S Sr S Sr S Sr S Sr S Sr S Sr S Sr S", "substrate_atoms": 160, "positions_from_the_learned_potential_A": [[-19.55, -1.35, 6.82], [-11.78, -3.91, 7.01], [-10.06, 2.34, 7.15], [-12.85, -0.25, 7.15], [-11.08, -1.68, 8.81], [-8.94, 0.48, 8.91], [-1.07, 1.11, 9.25], [-9.12, 6.82, 10.01], [-17.33, -1.05, 9.92], [-13.31, -2.69, 10.17], [-7.66, 2.67, 10.11], [-11.87, -6.8, 10.36], [-3.66, 1.13, 10.38], [-9.07, 9.4, 11.09], [-9.95, 1.66, 11.51], [-12.19, -0.51, 11.5], [-6.44, 6.67, 13.13], [-10.87, -2.3, 13.21], [-8.2, 0.28, 13.21], [-9.22, 4.11, 13.33], [-14.66, -1.14, 13.33], [-5.43, 2.95, 13.45], [-13.64, -4.98, 13.45], [-1.37, 1.42, 13.53], [-15.39, -3.61, 15.15], [-6.73, 4.75, 15.15], [-4.0, 4.15, 15.56], [-16.93, -1.55, 16.3], [-8.73, 6.36, 16.3], [-13.16, -2.55, 16.48], [-7.87, 2.55, 16.48], [-4.09, 1.55, 16.65], [-12.3, -6.36, 16.65], [-17.02, -4.15, 17.4], [-5.63, 3.61, 17.8], [-14.29, -4.75, 17.8], [-19.65, -1.42, 19.42], [-15.6, -2.95, 19.5], [-7.38, 4.98, 19.5], [-11.8, -4.11, 19.63], [-6.36, 1.14, 19.63], [-10.15, 2.3, 19.75], [-12.82, -0.28, 19.75], [-3.7, 3.83, 19.83], [-11.08, -1.64, 21.45], [-8.85, 0.51, 21.45], [-1.06, 1.1, 21.86], [-9.15, 6.81, 22.6], [-17.36, -1.11, 22.6], [-13.31, -2.7, 22.78], [-7.71, 2.7, 22.78], [-11.87, -6.81, 22.95], [-3.66, 1.11, 22.95], [-19.96, -1.1, 23.69], [-9.95, 1.64, 24.1], [-12.18, -0.51, 24.1], [-6.44, 6.67, 25.72], [-10.87, -2.3, 25.8], [-8.2, 0.28, 25.8], [-9.22, 4.11, 25.92], [-14.66, -1.14, 25.92], [-5.43, 2.95, 26.05], [-13.64, -4.98, 26.05], [-1.37, 1.42, 26.13], [-15.38, -3.58, 27.73], [-6.74, 4.75, 27.76], [-4.0, 4.15, 28.16], [-16.93, -1.53, 28.89], [-8.72, 6.39, 28.9], [-13.09, -2.56, 29.13], [-7.87, 2.57, 29.12], [-4.07, 1.56, 29.27], [-12.26, -6.32, 29.31], [-16.99, -4.14, 29.97], [-5.62, 3.61, 30.41], [-14.36, -4.76, 30.31], [-15.44, -2.87, 32.11], [-7.39, 5.04, 32.14], [-6.39, 1.35, 32.36], [-14.43, -6.64, 32.37], [-9.03, -1.35, 6.82], [-11.4, 6.6, 7.01], [-10.44, -8.16, 7.15], [-2.34, -0.25, 7.15], [-10.7, 8.82, 8.81], [-19.45, 0.48, 8.91], [-11.59, 1.11, 9.25], [-9.5, -3.69, 10.01], [-6.82, -1.05, 9.92], [-2.8, -2.69, 10.17], [-18.18, 2.67, 10.11], [-11.49, 3.7, 10.36], [-14.17, 1.13, 10.38], [-9.45, -1.11, 11.09], [-10.33, -8.85, 11.51], [-1.67, -0.51, 11.5], [-6.82, -3.83, 13.13], [-10.49, 8.2, 13.21], [-18.71, 0.28, 13.21], [-9.6, -6.4, 13.33], [-4.15, -1.14, 13.33], [-15.94, 2.95, 13.45], [-13.26, 5.53, 13.45], [-11.88, 1.42, 13.53], [-4.88, -3.61, 15.15], [-7.11, -5.76, 15.15], [-14.51, 4.15, 15.56], [-6.42, -1.55, 16.3], [-9.11, -4.14, 16.3], [-2.65, -2.55, 16.48], [-8.25, -7.95, 16.48], [-14.6, 1.55, 16.65], [-11.92, 4.14, 16.65], [-6.51, -4.15, 17.4], [-16.14, 3.61, 17.8], [-13.91, 5.76, 17.8], [-9.14, -1.42, 19.42], [-5.09, -2.95, 19.5], [-7.76, -5.53, 19.5], [-11.42, 6.4, 19.63], [-16.87, 1.14, 19.63], [-10.53, -8.2, 19.75], [-2.31, -0.28, 19.75], [-14.21, 3.83, 19.83], [-10.7, 8.86, 21.45], [-19.36, 0.51, 21.45], [-11.58, 1.1, 21.86], [-9.53, -3.7, 22.6], [-6.85, -1.11, 22.6], [-2.8, -2.7, 22.78], [-8.09, -7.8, 22.78], [-11.49, 3.7, 22.95], [-14.17, 1.11, 22.95], [-9.45, -1.1, 23.69], [-10.33, -8.86, 24.1], [-1.66, -0.51, 24.1], [-6.82, -3.83, 25.72], [-10.49, 8.2, 25.8], [-18.71, 0.28, 25.8], [-9.6, -6.4, 25.92], [-4.15, -1.14, 25.92], [-15.94, 2.95, 26.05], [-13.26, 5.53, 26.05], [-11.88, 1.42, 26.13], [-4.89, -3.59, 27.74], [-7.13, -5.77, 27.75], [-14.53, 4.15, 28.16], [-6.43, -1.55, 28.92], [-9.12, -4.13, 28.88], [-12.74, 7.95, 29.16], [-18.39, 2.53, 29.1], [-14.57, 1.56, 29.26], [-11.89, 4.2, 29.33], [-6.52, -4.16, 29.98], [-16.15, 3.57, 30.41], [-14.01, 5.74, 30.31], [-5.0, -2.93, 32.13], [-7.81, -5.53, 32.12], [-16.78, 1.23, 32.31], [-14.12, 3.88, 32.39], [-12.15, 0.14, 50.73], [-9.79, -1.47, 50.78], [-10.45, 2.57, 47.76], [-12.15, 0.15, 47.74], [-12.16, 0.14, 44.71], [-10.45, 2.57, 44.71], [-10.45, 2.57, 41.66], [-12.16, 0.14, 41.66], [-12.18, 0.14, 38.56], [-10.47, 2.56, 38.66], [-10.46, 2.55, 35.64], [-12.19, 0.14, 35.56], [-16.89, 3.38, 50.73], [-14.52, 1.76, 50.78], [-5.05, -4.7, 47.76], [-16.89, 3.38, 47.74], [-16.89, 3.38, 44.71], [-5.05, -4.7, 44.71], [-5.05, -4.7, 41.66], [-16.89, 3.38, 41.66], [-16.88, 3.38, 38.6], [-5.05, -4.69, 38.62], [-5.06, -4.7, 35.44], [-16.88, 3.41, 35.71], [-16.22, -0.66, 50.73], [-13.86, -2.28, 50.78], [-14.52, 1.76, 47.76], [-16.23, -0.66, 47.74], [-16.23, -0.66, 44.71], [-14.52, 1.76, 44.71], [-14.52, 1.76, 41.66], [-16.23, -0.66, 41.66], [-16.24, -0.66, 38.59], [-14.53, 1.75, 38.62], [-14.59, 1.74, 35.45], [-16.23, -0.71, 35.68], [-11.49, -3.9, 50.73], [-9.12, -5.51, 50.78], [-9.79, -1.47, 47.76], [-11.49, -3.89, 47.74], [-11.49, -3.9, 44.71], [-9.79, -1.47, 44.71], [-9.79, -1.47, 41.66], [-11.49, -3.9, 41.66], [-11.5, -3.9, 38.59], [-9.8, -1.48, 38.65], [-9.8, -1.47, 35.62], [-11.49, -3.9, 35.59], [-10.83, -7.94, 50.73], [-18.59, 0.95, 50.78], [-9.12, -5.51, 47.76], [-10.83, -7.93, 47.74], [-10.83, -7.94, 44.71], [-9.13, -5.51, 44.71], [-9.13, -5.51, 41.66], [-10.83, -7.94, 41.66], [-10.81, -7.94, 38.57], [-9.13, -5.5, 38.64], [-9.11, -5.5, 35.58], [-10.81, -7.93, 35.58], [-9.41, 9.03, 50.73], [-17.93, -3.09, 50.78], [-18.59, 0.95, 47.76], [-9.41, 9.04, 47.74], [-9.41, 9.03, 44.71], [-18.6, 0.95, 44.71], [-18.6, 0.95, 41.66], [-9.41, 9.03, 41.66], [-9.39, 9.04, 38.56], [-18.59, 0.95, 38.62], [-18.54, 0.97, 35.39], [-9.39, 9.02, 35.55], [-8.74, 4.99, 50.73], [-6.38, 3.38, 50.78], [-17.93, -3.09, 47.76], [-8.74, 4.99, 47.74], [-8.75, 4.99, 44.71], [-17.93, -3.09, 44.71], [-17.93, -3.09, 41.66], [-8.75, 4.99, 41.66], [-8.74, 4.98, 38.58], [-17.94, -3.1, 38.63], [-17.92, -3.12, 35.54], [-8.76, 4.96, 35.64], [-15.56, -4.7, 50.73], [-13.2, -6.32, 50.78], [-13.86, -2.28, 47.76], [-15.56, -4.7, 47.74], [-15.57, -4.7, 44.71], [-13.86, -2.28, 44.71], [-13.86, -2.28, 41.66], [-15.57, -4.7, 41.66], [-15.58, -4.73, 38.6], [-13.86, -2.29, 38.64], [-13.88, -2.31, 35.57], [-15.57, -4.74, 35.7], [-4.01, 1.76, 50.73], [-1.64, 0.14, 50.78], [-13.2, -6.32, 47.76], [-4.01, 1.76, 47.74], [-4.01, 1.76, 44.71], [-13.2, -6.32, 44.71], [-13.2, -6.32, 41.66], [-4.01, 1.76, 41.66], [-4.02, 1.76, 38.6], [-13.18, -6.32, 38.66], [-13.2, -6.33, 35.64], [-3.97, 1.76, 35.69], [-3.35, -2.28, 50.73], [-11.11, 6.61, 50.78], [-1.64, 0.15, 47.76], [-3.35, -2.28, 47.74], [-3.35, -2.28, 44.71], [-1.64, 0.14, 44.71], [-1.64, 0.14, 41.66], [-3.35, -2.28, 41.66], [-3.36, -2.28, 38.57], [-1.63, 0.14, 38.64], [-1.62, 0.15, 35.62], [-3.34, -2.26, 35.59], [-12.82, 4.18, 50.73], [-10.45, 2.57, 50.78], [-11.11, 6.61, 47.76], [-12.82, 4.19, 47.74], [-12.82, 4.18, 44.71], [-11.11, 6.61, 44.71], [-11.11, 6.61, 41.66], [-12.82, 4.18, 41.66], [-12.84, 4.18, 38.6], [-11.11, 6.62, 38.64], [-11.11, 6.61, 35.64], [-12.8, 4.19, 35.68], [-8.08, 0.95, 50.73], [-5.71, -0.66, 50.78], [-6.38, 3.38, 47.76], [-8.08, 0.95, 47.74], [-8.08, 0.95, 44.71], [-6.38, 3.38, 44.71], [-6.38, 3.38, 41.66], [-8.08, 0.95, 41.66], [-8.07, 0.95, 38.61], [-6.38, 3.37, 38.64], [-6.37, 3.32, 35.36], [-8.13, 0.93, 35.71], [-7.42, -3.09, 50.73], [-5.05, -4.7, 50.78], [-5.71, -0.66, 47.76], [-7.42, -3.09, 47.74], [-7.42, -3.09, 44.71], [-5.72, -0.66, 44.71], [-5.72, -0.66, 41.66], [-7.42, -3.09, 41.66], [-7.41, -3.08, 38.56], [-5.71, -0.66, 38.63], [-5.72, -0.61, 35.42], [-7.42, -3.06, 35.61]], "relaxed_positions_A": [[-19.55, -1.35, 6.82], [-11.78, -3.91, 7.01], [-10.06, 2.34, 7.15], [-12.85, -0.25, 7.15], [-11.08, -1.68, 8.81], [-8.94, 0.48, 8.91], [-1.07, 1.11, 9.25], [-9.12, 6.82, 10.01], [-17.33, -1.05, 9.92], [-13.31, -2.69, 10.17], [-7.66, 2.67, 10.11], [-11.87, -6.8, 10.36], [-3.66, 1.13, 10.38], [-9.07, 9.4, 11.09], [-9.95, 1.66, 11.51], [-12.19, -0.51, 11.5], [-6.44, 6.67, 13.13], [-10.87, -2.3, 13.21], [-8.2, 0.28, 13.21], [-9.22, 4.11, 13.33], [-14.66, -1.14, 13.33], [-5.43, 2.95, 13.45], [-13.64, -4.98, 13.45], [-1.37, 1.42, 13.53], [-15.39, -3.61, 15.15], [-6.73, 4.75, 15.15], [-4.0, 4.15, 15.56], [-16.93, -1.55, 16.3], [-8.73, 6.36, 16.3], [-13.16, -2.55, 16.48], [-7.87, 2.55, 16.48], [-4.09, 1.55, 16.65], [-12.3, -6.36, 16.65], [-17.02, -4.15, 17.4], [-5.63, 3.61, 17.8], [-14.29, -4.75, 17.8], [-19.65, -1.42, 19.42], [-15.6, -2.95, 19.5], [-7.38, 4.98, 19.5], [-11.8, -4.11, 19.63], [-6.36, 1.14, 19.63], [-10.15, 2.3, 19.75], [-12.82, -0.28, 19.75], [-3.7, 3.83, 19.83], [-11.08, -1.64, 21.45], [-8.85, 0.51, 21.45], [-1.06, 1.1, 21.86], [-9.15, 6.81, 22.6], [-17.36, -1.11, 22.6], [-13.31, -2.7, 22.78], [-7.71, 2.7, 22.78], [-11.87, -6.81, 22.95], [-3.66, 1.11, 22.95], [-19.96, -1.1, 23.69], [-9.95, 1.64, 24.1], [-12.18, -0.51, 24.1], [-6.44, 6.67, 25.72], [-10.87, -2.3, 25.8], [-8.2, 0.28, 25.8], [-9.22, 4.11, 25.92], [-14.66, -1.14, 25.92], [-5.43, 2.95, 26.05], [-13.64, -4.98, 26.05], [-1.37, 1.42, 26.13], [-15.4, -3.61, 27.76], [-6.72, 4.77, 27.76], [-3.98, 4.12, 28.13], [-16.92, -1.51, 28.89], [-8.74, 6.41, 28.87], [-13.11, -2.56, 29.14], [-7.88, 2.61, 29.1], [-4.09, 1.57, 29.28], [-12.28, -6.32, 29.32], [-17.06, -4.08, 30.01], [-5.64, 3.66, 30.41], [-14.4, -4.75, 30.32], [-15.5, -2.86, 32.09], [-7.42, 5.08, 32.13], [-6.42, 1.46, 32.28], [-14.48, -6.6, 32.38], [-9.03, -1.35, 6.82], [-11.4, 6.6, 7.01], [-10.44, -8.16, 7.15], [-2.34, -0.25, 7.15], [-10.7, 8.82, 8.81], [-19.45, 0.48, 8.91], [-11.59, 1.11, 9.25], [-9.5, -3.69, 10.01], [-6.82, -1.05, 9.92], [-2.8, -2.69, 10.17], [-18.18, 2.67, 10.11], [-11.49, 3.7, 10.36], [-14.17, 1.13, 10.38], [-9.45, -1.11, 11.09], [-10.33, -8.85, 11.51], [-1.67, -0.51, 11.5], [-6.82, -3.83, 13.13], [-10.49, 8.2, 13.21], [-18.71, 0.28, 13.21], [-9.6, -6.4, 13.33], [-4.15, -1.14, 13.33], [-15.94, 2.95, 13.45], [-13.26, 5.53, 13.45], [-11.88, 1.42, 13.53], [-4.88, -3.61, 15.15], [-7.11, -5.76, 15.15], [-14.51, 4.15, 15.56], [-6.42, -1.55, 16.3], [-9.11, -4.14, 16.3], [-2.65, -2.55, 16.48], [-8.25, -7.95, 16.48], [-14.6, 1.55, 16.65], [-11.92, 4.14, 16.65], [-6.51, -4.15, 17.4], [-16.14, 3.61, 17.8], [-13.91, 5.76, 17.8], [-9.14, -1.42, 19.42], [-5.09, -2.95, 19.5], [-7.76, -5.53, 19.5], [-11.42, 6.4, 19.63], [-16.87, 1.14, 19.63], [-10.53, -8.2, 19.75], [-2.31, -0.28, 19.75], [-14.21, 3.83, 19.83], [-10.7, 8.86, 21.45], [-19.36, 0.51, 21.45], [-11.58, 1.1, 21.86], [-9.53, -3.7, 22.6], [-6.85, -1.11, 22.6], [-2.8, -2.7, 22.78], [-8.09, -7.8, 22.78], [-11.49, 3.7, 22.95], [-14.17, 1.11, 22.95], [-9.45, -1.1, 23.69], [-10.33, -8.86, 24.1], [-1.66, -0.51, 24.1], [-6.82, -3.83, 25.72], [-10.49, 8.2, 25.8], [-18.71, 0.28, 25.8], [-9.6, -6.4, 25.92], [-4.15, -1.14, 25.92], [-15.94, 2.95, 26.05], [-13.26, 5.53, 26.05], [-11.88, 1.42, 26.13], [-4.9, -3.62, 27.77], [-7.1, -5.76, 27.77], [-14.48, 4.11, 28.12], [-6.42, -1.53, 28.92], [-9.13, -4.13, 28.89], [-12.75, 7.95, 29.16], [-18.36, 2.56, 29.1], [-14.54, 1.57, 29.26], [-11.89, 4.21, 29.32], [-6.56, -4.11, 30.02], [-16.11, 3.62, 30.4], [-14.03, 5.74, 30.31], [-5.02, -2.93, 32.13], [-7.75, -5.53, 32.13], [-16.74, 1.32, 32.24], [-14.09, 3.95, 32.42], [-12.15, 0.13, 50.71], [-9.78, -1.48, 50.75], [-10.44, 2.56, 47.73], [-12.15, 0.14, 47.71], [-12.15, 0.13, 44.68], [-10.45, 2.56, 44.68], [-10.45, 2.56, 41.63], [-12.15, 0.13, 41.63], [-12.16, 0.14, 38.58], [-10.46, 2.56, 38.6], [-10.46, 2.53, 35.62], [-12.18, 0.13, 35.53], [-16.88, 3.37, 50.71], [-14.52, 1.75, 50.75], [-5.05, -4.71, 47.73], [-16.88, 3.37, 47.71], [-16.89, 3.37, 44.68], [-5.05, -4.71, 44.68], [-5.05, -4.71, 41.63], [-16.89, 3.37, 41.63], [-16.89, 3.36, 38.6], [-5.05, -4.7, 38.59], [-5.06, -4.7, 35.58], [-16.88, 3.4, 35.64], [-16.22, -0.67, 50.71], [-13.85, -2.29, 50.75], [-14.52, 1.75, 47.73], [-16.22, -0.67, 47.71], [-16.22, -0.67, 44.68], [-14.52, 1.75, 44.68], [-14.52, 1.75, 41.63], [-16.22, -0.67, 41.63], [-16.23, -0.68, 38.59], [-14.52, 1.74, 38.58], [-14.57, 1.72, 35.54], [-16.23, -0.72, 35.59], [-11.49, -3.91, 50.71], [-9.12, -5.52, 50.75], [-9.78, -1.48, 47.73], [-11.49, -3.9, 47.71], [-11.49, -3.91, 44.68], [-9.78, -1.48, 44.68], [-9.78, -1.48, 41.63], [-11.49, -3.91, 41.63], [-11.49, -3.9, 38.6], [-9.79, -1.49, 38.6], [-9.8, -1.48, 35.62], [-11.49, -3.91, 35.53], [-10.82, -7.95, 50.71], [-18.59, 0.94, 50.75], [-9.12, -5.52, 47.73], [-10.82, -7.94, 47.71], [-10.83, -7.95, 44.68], [-9.12, -5.52, 44.68], [-9.12, -5.52, 41.63], [-10.83, -7.95, 41.63], [-10.81, -7.95, 38.58], [-9.12, -5.51, 38.61], [-9.12, -5.51, 35.64], [-10.81, -7.94, 35.54], [-9.4, 9.02, 50.71], [-17.93, -3.1, 50.75], [-18.59, 0.94, 47.73], [-9.4, 9.02, 47.71], [-9.41, 9.02, 44.68], [-18.59, 0.94, 44.68], [-18.59, 0.94, 41.63], [-9.41, 9.02, 41.63], [-9.39, 9.03, 38.57], [-18.59, 0.94, 38.56], [-18.56, 0.96, 35.48], [-9.39, 9.01, 35.52], [-8.74, 4.98, 50.71], [-6.37, 3.37, 50.75], [-17.93, -3.1, 47.73], [-8.74, 4.98, 47.71], [-8.74, 4.98, 44.68], [-17.93, -3.1, 44.68], [-17.93, -3.1, 41.63], [-8.74, 4.98, 41.63], [-8.74, 4.97, 38.58], [-17.94, -3.11, 38.6], [-17.92, -3.12, 35.61], [-8.76, 4.96, 35.53], [-15.56, -4.71, 50.71], [-13.19, -6.33, 50.75], [-13.85, -2.29, 47.73], [-15.56, -4.71, 47.71], [-15.56, -4.71, 44.68], [-13.86, -2.29, 44.68], [-13.86, -2.29, 41.63], [-15.56, -4.71, 41.63], [-15.57, -4.73, 38.61], [-13.86, -2.29, 38.61], [-13.86, -2.31, 35.64], [-15.56, -4.73, 35.62], [-4.0, 1.75, 50.71], [-1.64, 0.13, 50.75], [-13.19, -6.33, 47.73], [-4.01, 1.75, 47.71], [-4.01, 1.75, 44.68], [-13.19, -6.33, 44.68], [-13.19, -6.33, 41.63], [-4.01, 1.75, 41.63], [-4.01, 1.75, 38.6], [-13.18, -6.33, 38.63], [-13.18, -6.32, 35.69], [-3.97, 1.76, 35.6], [-3.34, -2.29, 50.71], [-11.11, 6.6, 50.75], [-1.64, 0.14, 47.73], [-3.34, -2.29, 47.71], [-3.35, -2.29, 44.68], [-1.64, 0.13, 44.68], [-1.64, 0.13, 41.63], [-3.35, -2.29, 41.63], [-3.35, -2.28, 38.58], [-1.64, 0.13, 38.59], [-1.61, 0.15, 35.59], [-3.34, -2.28, 35.5], [-12.81, 4.17, 50.71], [-10.44, 2.56, 50.75], [-11.11, 6.6, 47.73], [-12.81, 4.18, 47.71], [-12.82, 4.17, 44.68], [-11.11, 6.6, 44.68], [-11.11, 6.6, 41.63], [-12.82, 4.17, 41.63], [-12.83, 4.17, 38.6], [-11.11, 6.6, 38.59], [-11.1, 6.61, 35.63], [-12.8, 4.17, 35.59], [-8.08, 0.94, 50.71], [-5.71, -0.67, 50.75], [-6.37, 3.37, 47.73], [-8.08, 0.94, 47.71], [-8.08, 0.94, 44.68], [-6.38, 3.37, 44.68], [-6.38, 3.37, 41.63], [-8.08, 0.94, 41.63], [-8.08, 0.94, 38.61], [-6.38, 3.36, 38.58], [-6.37, 3.32, 35.51], [-8.11, 0.92, 35.66], [-7.41, -3.1, 50.71], [-5.05, -4.71, 50.75], [-5.71, -0.67, 47.73], [-7.41, -3.1, 47.71], [-7.42, -3.1, 44.68], [-5.71, -0.67, 44.68], [-5.71, -0.67, 41.63], [-7.42, -3.1, 41.63], [-7.41, -3.09, 38.58], [-5.71, -0.67, 38.58], [-5.71, -0.63, 35.56], [-7.42, -3.08, 35.53]], "largest_force_eV_per_A": 0.028}, "notes_on_the_results": {"warnings": ["Ta₃I₇'s bare levels, and so the dipole, are those of its partly filled plane, and may be far from a real surface's. So may the line-up, where the crystals hardly bond."]}, "run_times": ["structure search with the learned potential PET-MAD and D3 (316 atoms): 380 s on 16 vCPUs (AMD EPYC).", "r²SCAN+rVV10 potentials and edges of a bulk crystal in our DFT code, 2 runs (2 to 40 atoms): 4 to 30 s each on 16 vCPUs (AMD EPYC, Intel Xeon).", "HSE06 band edges of a bulk crystal in our DFT code (40 atoms): 36 s on 60 vCPUs (AMD EPYC).", "HSE06 band edges of a bulk crystal in our DFT code (2 atoms): 4 s on 16 vCPUs (AMD EPYC).", "r²SCAN+rVV10 relaxation of a slab in our DFT code (316 atoms): 2,915 s on 60 vCPUs (Intel Xeon).", "r²SCAN+rVV10 single point of a slab in our DFT code (316 atoms): 594 s on 60 vCPUs (Intel Xeon).", "r²SCAN+rVV10 relaxation of a slab in our DFT code, 2 runs (156 to 160 atoms): 93 to 658 s each on 16 vCPUs (AMD EPYC, Intel Xeon).", "r²SCAN+rVV10 single point of a slab in our DFT code, 2 runs (156 to 160 atoms): 79 to 466 s each on 16 vCPUs (Intel Xeon)."]}